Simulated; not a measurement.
{"series": "On amorphous HfO₂ with 6.7 F per nm², one Hf atom takes one PMe₃ after another", "what_changes": "their number", "about": "These values are gathered from the members' own records, and the series may have further members that aren't given here. A pair of members is compared in the methods that have both. The methods disagree on it if two put it in opposite orders, each by more than any stated margin, and it's otherwise too close to tell if one is within that margin. Signs are counted likewise. A percentage is null where the mean size is within the margin. Agreement between methods doesn't show that they're right.", "quantities": [{"quantity": "the energy to take up the last ligand, in eV", "methods_and_checks": ["A model of a step in thermal atomic layer etching. Materials and reagents are varied systematically, so this pair needn't be a known or workable etch. Each value is the energy of its equation's right side less the left, so a large positive one is a very unfavourable step. What isn't in square brackets is a gas. Each gas is the one written molecule, though some would condense or form dimers, as those of Al and Ga do strongly. Plane-wave PAW DFT, with no zero-point terms. Learned potentials proposed the structures, r²SCAN+rVV10 converged them, and any other method is a single point on those. RPBE has no dispersion term, so can put a state that dispersion binds, as it does a large adsorbed molecule, far too high. This sort of step hasn't been checked against measurements on surfaces. With two or more ligands on the atom, one search alone can miss a far lower form. "], "members": [{"member": "1", "note": "[surface] + PMe₃ → [Hf with 1 PMe₃]. It starts from a rebuilt surface, 0.21 eV below the prepared one in r²SCAN+rVV10, in which the Hf atom has 5 F and 1 O as neighbours. An O and an F beside that atom have traded sites. With 1 PMe₃, 1 of the surface's own O has changed site. That state's energy includes this, on which the methods can differ much. PMe₃ is trimethylphosphine. By a learned potential, the surface with 1 PMe₃ on its Hf atom is metastable by about 0.4 eV. The whole face can rebuild to a lower form. Its own record lists a doubt.", "r²SCAN+rVV10": -1.17, "HSE06-D3(BJ)": -1.11, "rev-vdW-DF2": -0.84, "RPBE": 0.41, "ωB97M-V": -1.2}, {"member": "2", "note": "[Hf with 1 PMe₃] + PMe₃ → [Hf with 2 PMe₃]. It starts from a rebuilt surface, 0.21 eV below the prepared one in r²SCAN+rVV10, in which the Hf atom has 5 F and 1 O as neighbours. An O and an F beside that atom have traded sites. With 1 PMe₃, 1 of the surface's own O has changed site. That state's energy includes this, on which the methods can differ much. PMe₃ is trimethylphosphine. By a learned potential, the surface with 2 PMe₃ on its Hf atom is metastable by about 0.5 eV. The whole face can rebuild to a lower form. Its own record lists a doubt.", "r²SCAN+rVV10": -0.67, "HSE06-D3(BJ)": -0.92, "rev-vdW-DF2": -0.74, "RPBE": -0.42, "ωB97M-V": -0.6}], "agreement": {"margin": 0.03, "all methods but RPBE": {"on_each_member's_sign": {"agree": 2, "disagree": 0}, "on_each_pair's_order": {"agree": 1, "disagree": 0}}, "all methods": {"on_each_member's_sign": {"agree": 1, "disagree": 1}, "on_each_pair's_order": {"agree": 0, "disagree": 1}}, "HSE06-D3(BJ) against r²SCAN+rVV10": {"on_each_member's_sign": {"agree": 2, "disagree": 0}, "on_each_pair's_order": {"agree": 1, "disagree": 0}, "mean_difference": -0.095, "mean_absolute_difference_as_percent_of_the_mean_size": 16.8, "mean_absolute_difference_in_changes_between_members_as_percent_of_their_mean_size": 62.0}, "rev-vdW-DF2 against r²SCAN+rVV10": {"on_each_member's_sign": {"agree": 2, "disagree": 0}, "on_each_pair's_order": {"agree": 1, "disagree": 0}, "mean_difference": 0.13, "mean_absolute_difference_as_percent_of_the_mean_size": 21.7, "mean_absolute_difference_in_changes_between_members_as_percent_of_their_mean_size": 80.0}, "ωB97M-V against r²SCAN+rVV10": {"on_each_member's_sign": {"agree": 2, "disagree": 0}, "on_each_pair's_order": {"agree": 1, "disagree": 0}, "mean_difference": 0.02, "mean_absolute_difference_as_percent_of_the_mean_size": 5.4, "mean_absolute_difference_in_changes_between_members_as_percent_of_their_mean_size": 20.0}, "RPBE against r²SCAN+rVV10": {"on_each_member's_sign": {"agree": 1, "disagree": 1}, "on_each_pair's_order": {"agree": 0, "disagree": 1}, "mean_difference": 0.915, "mean_absolute_difference_as_percent_of_the_mean_size": 99.5, "mean_absolute_difference_in_changes_between_members_as_percent_of_their_mean_size": 266.0}}}, {"quantity": "the energy for the atom to leave with its ligands, in eV", "methods_and_checks": ["A model of a step in thermal atomic layer etching. Materials and reagents are varied systematically, so this pair needn't be a known or workable etch. Each value is the energy of its equation's right side less the left, so a large positive one is a very unfavourable step. What isn't in square brackets is a gas. Each gas is the one written molecule, though some would condense or form dimers, as those of Al and Ga do strongly. Plane-wave PAW DFT, with no zero-point terms. Learned potentials proposed the structures, r²SCAN+rVV10 converged them, and any other method is a single point on those. RPBE has no dispersion term, so can put a state that dispersion binds, as it does a large adsorbed molecule, far too high. This sort of step hasn't been checked against measurements on surfaces. With two or more ligands on the atom, one search alone can miss a far lower form. "], "members": [{"member": "1", "note": "[Hf with 1 PMe₃] → [vacancy] + HfF₄(PMe₃). It starts from a rebuilt surface, 0.21 eV below the prepared one in r²SCAN+rVV10, in which the Hf atom has 5 F and 1 O as neighbours. An O and an F beside that atom have traded sites. With 1 PMe₃, 1 of the surface's own O has changed site. That state's energy includes this, on which the methods can differ much. Around the vacancy, 1 of the surface's own O has changed site. That state's energy includes this, on which the methods can differ much. By a learned potential, the surface with 1 PMe₃ on its Hf atom is metastable by about 0.4 eV. The whole face can rebuild to a lower form. Its own record lists a doubt.", "r²SCAN+rVV10": 4.7, "HSE06-D3(BJ)": 4.41, "rev-vdW-DF2": 3.63, "RPBE": 0.98, "ωB97M-V": 4.93}, {"member": "2", "note": "[Hf with 2 PMe₃] → [vacancy] + HfF₄(PMe₃)₂. It starts from a rebuilt surface, 0.21 eV below the prepared one in r²SCAN+rVV10, in which the Hf atom has 5 F and 1 O as neighbours. An O and an F beside that atom have traded sites. Around the vacancy, 1 of the surface's own O has changed site. That state's energy includes this, on which the methods can differ much. By a learned potential, the surface with 2 PMe₃ on its Hf atom is metastable by about 0.5 eV. The whole face can rebuild to a lower form. Its own record lists a doubt.", "r²SCAN+rVV10": 4.59, "HSE06-D3(BJ)": 4.57, "rev-vdW-DF2": 3.71, "RPBE": 1.21, "ωB97M-V": 4.77}], "agreement": {"margin": 0.03, "all methods but RPBE": {"on_each_member's_sign": {"agree": 2, "disagree": 0}, "on_each_pair's_order": {"agree": 0, "disagree": 1}}, "all methods": {"on_each_member's_sign": {"agree": 2, "disagree": 0}, "on_each_pair's_order": {"agree": 0, "disagree": 1}}, "HSE06-D3(BJ) against r²SCAN+rVV10": {"on_each_member's_sign": {"agree": 2, "disagree": 0}, "on_each_pair's_order": {"agree": 0, "disagree": 1}, "mean_difference": -0.155, "mean_absolute_difference_as_percent_of_the_mean_size": 3.3, "mean_absolute_difference_in_changes_between_members_as_percent_of_their_mean_size": 245.5}, "rev-vdW-DF2 against r²SCAN+rVV10": {"on_each_member's_sign": {"agree": 2, "disagree": 0}, "on_each_pair's_order": {"agree": 0, "disagree": 1}, "mean_difference": -0.975, "mean_absolute_difference_as_percent_of_the_mean_size": 21.0, "mean_absolute_difference_in_changes_between_members_as_percent_of_their_mean_size": 172.7}, "ωB97M-V against r²SCAN+rVV10": {"on_each_member's_sign": {"agree": 2, "disagree": 0}, "on_each_pair's_order": {"agree": 1, "disagree": 0}, "mean_difference": 0.205, "mean_absolute_difference_as_percent_of_the_mean_size": 4.4, "mean_absolute_difference_in_changes_between_members_as_percent_of_their_mean_size": 45.5}, "RPBE against r²SCAN+rVV10": {"on_each_member's_sign": {"agree": 2, "disagree": 0}, "on_each_pair's_order": {"agree": 0, "disagree": 1}, "mean_difference": -3.55, "mean_absolute_difference_as_percent_of_the_mean_size": 76.4, "mean_absolute_difference_in_changes_between_members_as_percent_of_their_mean_size": 309.1}}}, {"quantity": "the energy of the whole removal from this site, in eV", "methods_and_checks": ["A model of a step in thermal atomic layer etching. Materials and reagents are varied systematically, so this pair needn't be a known or workable etch. Each value is the energy of its equation's right side less the left, so a large positive one is a very unfavourable step. What isn't in square brackets is a gas. Each gas is the one written molecule, though some would condense or form dimers, as those of Al and Ga do strongly. Plane-wave PAW DFT, with no zero-point terms. Learned potentials proposed the structures, r²SCAN+rVV10 converged them, and any other method is a single point on those. RPBE has no dispersion term, so can put a state that dispersion binds, as it does a large adsorbed molecule, far too high. This sort of step hasn't been checked against measurements on surfaces. With two or more ligands on the atom, one search alone can miss a far lower form. "], "members": [{"member": "1", "note": "[surface] + PMe₃ → [vacancy] + HfF₄(PMe₃). It starts from a rebuilt surface, 0.21 eV below the prepared one in r²SCAN+rVV10, in which the Hf atom has 5 F and 1 O as neighbours. An O and an F beside that atom have traded sites. Around the vacancy, 1 of the surface's own O has changed site. That state's energy includes this, on which the methods can differ much. The whole face can rebuild to a lower form. Its own record lists a doubt.", "r²SCAN+rVV10": 3.54, "HSE06-D3(BJ)": 3.29, "rev-vdW-DF2": 2.78, "RPBE": 1.4, "ωB97M-V": 3.73}, {"member": "2", "note": "[surface] + 2 PMe₃ → [vacancy] + HfF₄(PMe₃)₂. It starts from a rebuilt surface, 0.21 eV below the prepared one in r²SCAN+rVV10, in which the Hf atom has 5 F and 1 O as neighbours. An O and an F beside that atom have traded sites. Around the vacancy, 1 of the surface's own O has changed site. That state's energy includes this, on which the methods can differ much. The whole face can rebuild to a lower form. Its own record lists a doubt.", "r²SCAN+rVV10": 2.75, "HSE06-D3(BJ)": 2.53, "rev-vdW-DF2": 2.13, "RPBE": 1.21, "ωB97M-V": 2.97}], "agreement": {"margin": 0.03, "all methods but RPBE": {"on_each_member's_sign": {"agree": 2, "disagree": 0}, "on_each_pair's_order": {"agree": 1, "disagree": 0}}, "all methods": {"on_each_member's_sign": {"agree": 2, "disagree": 0}, "on_each_pair's_order": {"agree": 1, "disagree": 0}}, "HSE06-D3(BJ) against r²SCAN+rVV10": {"on_each_member's_sign": {"agree": 2, "disagree": 0}, "on_each_pair's_order": {"agree": 1, "disagree": 0}, "mean_difference": -0.235, "mean_absolute_difference_as_percent_of_the_mean_size": 7.5, "mean_absolute_difference_in_changes_between_members_as_percent_of_their_mean_size": 3.8}, "rev-vdW-DF2 against r²SCAN+rVV10": {"on_each_member's_sign": {"agree": 2, "disagree": 0}, "on_each_pair's_order": {"agree": 1, "disagree": 0}, "mean_difference": -0.69, "mean_absolute_difference_as_percent_of_the_mean_size": 21.9, "mean_absolute_difference_in_changes_between_members_as_percent_of_their_mean_size": 17.7}, "ωB97M-V against r²SCAN+rVV10": {"on_each_member's_sign": {"agree": 2, "disagree": 0}, "on_each_pair's_order": {"agree": 1, "disagree": 0}, "mean_difference": 0.205, "mean_absolute_difference_as_percent_of_the_mean_size": 6.5, "mean_absolute_difference_in_changes_between_members_as_percent_of_their_mean_size": 3.8}, "RPBE against r²SCAN+rVV10": {"on_each_member's_sign": {"agree": 2, "disagree": 0}, "on_each_pair's_order": {"agree": 1, "disagree": 0}, "mean_difference": -1.84, "mean_absolute_difference_as_percent_of_the_mean_size": 58.5, "mean_absolute_difference_in_changes_between_members_as_percent_of_their_mean_size": 75.9}}}]}